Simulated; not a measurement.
{"material": "I4/mcm CuAl₂(110) on R-3 CaPdF₆(01-12)", "family": "metals on semiconductors and insulators", "design": {"substrate": "CaPdF6", "film": "CuAl2", "fit": 1}, "method": "One abrupt interface between two stoichiometric slabs in vacuum, at 0 K, with the film strained to the substrate. Indices are on the axes of each space group's standard setting. Each crystal was relaxed beforehand in r²SCAN+rVV10 in VASP. The learned potential PET-MAD ranked its faces and endings, and with D3 chose the arrangement, and but for magnetic metals and some other magnets set the film's thinning and inner displacements and each slab's far face, which DFT holds as they are. r²SCAN+rVV10 in our DFT code (PAW, 480 eV, dipole correction) relaxed up to 6 Å on each side of the interface, and the same atoms of each slab alone, for up to three pairs of endings. The values are those of the pair with the highest work of separation less the cost of its two cuts, which is the potential's less what the bare slabs gain in DFT. Band edges are those of the unstrained bulk crystals in HSE06, plus any spin–orbit shift from r²SCAN in VASP, lined up by the atoms' potentials in each slab's middle, and followed to the interface along any field there.", "check_against_measurements": {"summary": "The barriers were compared with published measurements on 249 pairs, whatever face was measured and with a pair's two barriers related by its measured gap, and were 0.45 eV off for electrons and 0.53 for holes (root mean square), with the largest misses on wide gaps. Their differences between two substrates under one metal beat predicting none, though for electrons only narrowly without the gaps of over 5 eV, but those between two metals on one substrate didn't: they were 0.44 eV off against 0.38, though 70% of those measured at 0.2 eV or more had the right sign. The works were compared with those of 62 pairs, mostly from liquid drops on ceramics or glass and then raised by 28% (the median by which the solid metals' calculated surface energies exceed their liquids' measured surface tensions), and were 0.76 J/m² too high on average, most of all on nitrides, SiC and diamond, and their differences were worse than predicting none (1.04 against 0.54 J/m²). The dipole is unchecked. Where two metals' barriers were calculated to differ by 0.65 eV or more, the measured difference was typically a third of that, so a ranking of metals is the calculation's, and may not hold in real contacts. The 25 electron barriers that were calculated at 0.6 eV or less, with 1.5 eV or more for holes, were 0.5 eV too low on average. About a fifth of the library was added after this comparison: most of its magnets, ordered alloys and semimetals, every crystal of over 24 atoms, and those with Pr, Nd or a noble gas. Eleven electron barriers with those metals, seven of them Cr's, were then 0.77 eV off, or 0.43 without Cr on BN, which was 2.2 eV too low. Three more were stopped unfinished.", "properties": {"electron barrier": {"bar": "missed, with an error in a change of substrate of 0.63 eV, against a bar of 0.40 and 1.31 for predicting no change", "least_change_taken_as_resolved": "0.65 eV"}, "hole barrier": {"bar": "missed, with an error in a change of substrate of 0.80 eV, against a bar of 0.40 and 1.71 for predicting no change", "least_change_taken_as_resolved": "0.8 eV"}}, "failed": {"a barrier's change between two metals on one substrate": "an error of 0.44 eV, against a bar of 0.40 and 0.38 for predicting no change", "work of separation": "an error in a change of 1.04 J/m², against a bar of 0.45 and 0.54 for predicting no change"}}, "known_limit": "Against measurements of liquid metals on crystals with a gap, this method's works of separation did worse than predicting no change. They are those of ideal, clean faces, and can be many times the measured ones, above all on diamond, SiC and nitrides. Our DFT code often warns that a k-mesh, which is shifted off Γ, lacks the crystal's symmetry. For 107 bulk crystals with that warning, the HSE06 gaps were within 0.1 eV of VASP's. Its effect on the slabs is untested.", "warnings": ["Nothing tests how far the two crystals would react in time, or whether this interface could be grown. Other faces, endings or oxygen contents can give very different values."], "caution": "Some of these results are doubtful; see the notes after them.", "substrate": {"formula": "CaPdF6", "space_group": "R-3", "lattice_lengths_A": [5.058, 5.058, 14.7], "face": "(01-12)", "cells_in_the_ending": 1, "outer_planes_before_relaxing": "F, F₂ at 1.0 Å, CaPd at 1.7 Å, F₂ at 2.3 Å", "on_the_relaxed_bare_face": "each element's outermost atom lies at a depth of 0.0 Å for F, 1.7 Å for Pd and 1.8 Å for Ca", "hse06_gap_eV": 4.43, "r2scan_rvv10_gap_without_spin_orbit_coupling_eV": 2.65, "spin_orbit_coupling_included": true, "bare_ionisation_energy_eV": 10.34, "bare_electron_affinity_eV": 5.91}, "film": {"formula": "CuAl2", "space_group": "I4/mcm", "lattice_lengths_A": [5.99, 5.99, 4.791], "face": "(110)", "cells_in_the_ending": 1, "outer_planes_before_relaxing": "Al₂, Al at 1.3 Å, Cu₂ at 2.1 Å, Al at 2.9 Å", "on_the_relaxed_bare_face": "each element's outermost atom lies at a depth of 0.0 Å for Al and 2.1 Å for Cu", "note": "The lattice lengths are the unstrained crystal's, and the bare levels the strained film's.", "bare_work_function_eV": 4.55}, "fit": "4 cells of CuAl₂(110) on 3 of CaPdF₆(01-12), with [1-1-1] along [2-1-10], in 86.6 Å² and 192 atoms; the film is strained by +4.4% and +2.1% in the plane and −2.6% along its normal", "values": {"electron_barrier_eV": 1.94, "hole_barrier_eV": 2.5, "work_of_separation_J_per_m2": 7.08, "shortest_distance_across_A": 1.69, "interface_dipole_eV": -3.29}, "standard_errors": {}, "definitions": {"electron_barrier_eV": "The substrate's conduction edge less the Fermi level.", "hole_barrier_eV": "The Fermi level less the substrate's valence edge.", "work_of_separation_J_per_m2": "The energy to part the interface into two relaxed slabs, with the film still strained.", "shortest_distance_across_A": "The shortest distance between an atom of the substrate and one of the film.", "interface_dipole_eV": "How far joining raises the film's levels against the substrate's, from where a common vacuum level puts them."}, "search": ["the learned potential PET-MAD, with D3's dispersion, relaxed 32 placings of 2 pairs of endings, and has a work of separation of 5.79 J/m² for this one", "CaPdF₆ ends, before relaxing and in one cell of its face, in F, F₂ at 1.0 Å, CaPd at 1.7 Å, F₂ at 2.3 Å", "CuAl₂ ends, before relaxing and in one cell of its face, in Al₂, Al at 1.3 Å, Cu₂ at 2.1 Å, Al at 2.9 Å"], "other_endings": ["in the same DFT with CuAl₂ ending in Al, Cu₂ at 0.8 Å, Al at 1.5 Å, Al₂ at 2.9 Å, which ranks 1.82 J/m² behind: electron barrier 0.80 eV, hole barrier 3.63 eV, dipole −2.22 eV and work of separation 5.26 J/m², with a bare work function of 4.49 eV for CuAl₂ and Al–F nearest across (its joined cell's furthest atom, of Pd, moved 3.87 Å; less sure, for a rearranged joined cell and the start of a reaction or of mixing)"], "bonding": "shortest distance across 1.69 Å (Al–F, the film's atom first); contacts within 1.17 times their covalent radii and 0.7 Å of both atoms' shortest: Al–F 30.0 per nm² at 1.69–1.89 Å, Al–Pd 2.3 per nm² at 2.32–2.49 Å", "structure": {"cell_A": [[5.058, 0.0, 0.0], [0.0, 17.113, 0.0], [0.0, 0.0, 43.2]], "symbols": "F F F Ca Pd F F F F F F Ca Pd F F F F F F Ca Pd F F F F F F Ca Pd F F F F F F Ca Pd F F F F F F Ca Pd F F F F F F Ca Pd F F F F F F Ca Pd F F F F F F Ca Pd F F F F F F Ca Pd F F F F F F Ca Pd F F F F F F Ca Pd F F F F F F Ca Pd F F F F F F Ca Pd F F F F F F Ca Pd F F F Al Cu Cu Al Al Al Al Cu Cu Al Al Al Al Cu Cu Al Al Al Al Cu Cu Al Al Al Al Cu Cu Al Al Al Al Cu Cu Al Al Al Al Cu Cu Al Al Al Al Cu Cu Al Al Al Al Cu Cu Al Al Al Al Cu Cu Al Al Al Al Cu Cu Al Al Al Al Cu Cu Al Al Al", "substrate_atoms": 120, "positions_from_the_learned_potential_A": [[3.43, 5.68, 6.61], [1.04, 0.58, 7.63], [1.86, 3.66, 7.6], [0.09, 2.44, 8.37], [2.58, 5.33, 8.24], [3.28, 1.29, 8.89], [4.11, 4.36, 8.86], [1.73, 4.96, 9.96], [0.89, 2.14, 10.4], [3.53, 2.76, 11.4], [4.37, 0.16, 11.45], [2.53, 4.68, 12.07], [0.0, 1.83, 12.07], [0.69, 3.51, 12.68], [1.54, 0.91, 12.73], [4.2, 1.52, 13.75], [3.38, 4.38, 14.15], [0.99, 4.99, 15.17], [1.84, 2.39, 15.22], [0.0, 1.22, 15.83], [2.53, 4.07, 15.83], [3.22, 0.04, 16.44], [4.07, 3.15, 16.49], [1.67, 3.76, 17.52], [0.86, 0.92, 17.91], [3.51, 1.53, 18.93], [4.37, 4.64, 18.98], [2.52, 3.46, 19.42], [0.01, 0.6, 19.63], [0.62, 2.44, 20.35], [1.48, 5.26, 20.44], [4.36, 0.41, 21.54], [2.86, 3.08, 21.76], [0.34, 2.23, 24.54], [1.9, 16.44, 23.1], [5.05, 15.44, 22.62], [2.31, 1.19, 22.43], [2.89, 2.9, 24.64], [4.67, 16.86, 24.46], [2.36, 0.5, 25.46], [3.43, 11.38, 6.61], [1.04, 6.28, 7.63], [1.86, 9.36, 7.6], [0.09, 8.15, 8.37], [2.58, 11.03, 8.24], [3.28, 6.99, 8.89], [4.11, 10.07, 8.86], [1.73, 10.66, 9.96], [0.89, 7.84, 10.4], [3.53, 8.47, 11.4], [4.37, 5.86, 11.45], [2.53, 10.39, 12.07], [0.0, 7.53, 12.07], [0.69, 9.21, 12.68], [1.54, 6.61, 12.73], [4.2, 7.22, 13.75], [3.38, 10.08, 14.15], [0.99, 10.7, 15.17], [1.84, 8.1, 15.22], [0.0, 6.92, 15.83], [2.53, 9.78, 15.83], [3.22, 5.75, 16.44], [4.07, 8.86, 16.49], [1.67, 9.47, 17.52], [0.86, 6.62, 17.91], [3.51, 7.23, 18.93], [4.37, 10.34, 18.98], [2.55, 9.17, 19.4], [0.01, 6.32, 19.6], [0.71, 8.12, 20.36], [1.41, 10.85, 20.57], [4.13, 6.03, 21.28], [3.05, 8.98, 21.72], [0.81, 7.43, 23.4], [1.73, 5.07, 24.49], [5.02, 3.01, 22.44], [2.43, 6.73, 22.11], [3.72, 7.24, 24.57], [4.63, 5.01, 23.32], [4.31, 4.99, 25.61], [3.43, 17.09, 6.61], [1.04, 11.99, 7.63], [1.86, 15.07, 7.6], [0.09, 13.85, 8.37], [2.58, 16.74, 8.24], [3.28, 12.7, 8.89], [4.11, 15.77, 8.86], [1.73, 16.37, 9.96], [0.89, 13.55, 10.4], [3.53, 14.17, 11.4], [4.37, 11.56, 11.45], [2.53, 16.09, 12.07], [0.0, 13.24, 12.07], [0.69, 14.92, 12.68], [1.54, 12.32, 12.73], [4.2, 12.93, 13.75], [3.38, 15.79, 14.15], [0.99, 16.4, 15.17], [1.84, 13.8, 15.22], [0.0, 12.63, 15.83], [2.53, 15.48, 15.83], [3.22, 11.45, 16.44], [4.07, 14.56, 16.49], [1.67, 15.17, 17.52], [0.86, 12.33, 17.91], [3.51, 12.94, 18.93], [4.37, 16.04, 18.98], [2.53, 14.83, 19.46], [0.01, 12.01, 19.68], [0.82, 13.63, 20.51], [1.49, 16.69, 20.4], [4.17, 11.64, 21.5], [3.46, 14.45, 21.48], [1.19, 13.81, 24.15], [4.87, 9.59, 24.67], [0.11, 9.5, 22.0], [2.49, 12.66, 22.55], [3.66, 14.49, 24.42], [2.39, 9.23, 25.21], [1.42, 11.48, 24.82], [5.0, 13.53, 36.59], [2.47, 13.53, 36.24], [1.21, 11.39, 36.22], [1.2, 15.67, 35.59], [1.18, 12.87, 34.17], [3.76, 14.2, 34.17], [1.21, 15.67, 32.83], [1.21, 11.39, 32.15], [2.47, 13.53, 32.14], [5.0, 13.53, 31.44], [2.41, 15.0, 30.08], [5.01, 16.35, 30.07], [4.99, 13.52, 28.82], [2.42, 13.52, 27.93], [1.22, 11.36, 27.99], [1.16, 15.65, 27.6], [1.18, 13.08, 25.77], [3.89, 14.07, 26.08], [2.47, 9.25, 36.59], [5.0, 9.26, 36.24], [3.73, 7.12, 36.22], [3.73, 11.39, 35.59], [3.71, 8.59, 34.17], [1.23, 9.92, 34.17], [3.74, 11.39, 32.83], [3.74, 7.11, 32.15], [5.0, 9.25, 32.14], [2.47, 9.25, 31.44], [4.96, 10.72, 30.08], [2.52, 12.06, 30.08], [2.38, 9.18, 28.72], [4.97, 9.23, 27.89], [3.66, 7.1, 28.01], [3.75, 11.43, 27.58], [3.76, 8.38, 25.95], [1.02, 10.11, 25.9], [5.0, 4.97, 36.59], [2.47, 4.98, 36.24], [1.21, 2.84, 36.22], [1.2, 7.11, 35.59], [1.18, 4.31, 34.17], [3.76, 5.64, 34.17], [1.21, 7.11, 32.83], [1.21, 2.84, 32.15], [2.47, 4.98, 32.14], [5.0, 4.97, 31.44], [2.33, 6.62, 30.16], [4.96, 7.84, 30.05], [0.02, 5.07, 28.83], [2.52, 5.0, 28.39], [1.31, 2.95, 27.82], [1.14, 7.01, 27.21], [2.59, 4.93, 26.07], [0.12, 6.15, 24.43], [2.47, 0.7, 36.59], [5.0, 0.7, 36.24], [3.73, 15.67, 36.22], [3.73, 2.84, 35.59], [3.71, 0.03, 34.17], [1.23, 1.37, 34.17], [3.74, 2.84, 32.83], [3.74, 15.67, 32.15], [5.0, 0.7, 32.14], [2.47, 0.7, 31.44], [0.03, 2.11, 30.08], [2.59, 3.36, 30.18], [2.47, 0.7, 28.77], [0.03, 0.76, 27.94], [3.7, 15.69, 27.96], [3.83, 2.87, 27.79], [3.96, 17.02, 25.98], [1.68, 2.13, 25.58]], "relaxed_positions_A": [[3.43, 5.68, 6.61], [1.04, 0.58, 7.63], [1.86, 3.66, 7.6], [0.09, 2.44, 8.37], [2.58, 5.33, 8.24], [3.28, 1.29, 8.89], [4.11, 4.36, 8.86], [1.73, 4.96, 9.96], [0.89, 2.14, 10.4], [3.53, 2.76, 11.4], [4.37, 0.16, 11.45], [2.53, 4.68, 12.07], [0.0, 1.83, 12.07], [0.69, 3.51, 12.68], [1.54, 0.91, 12.73], [4.2, 1.52, 13.75], [3.38, 4.38, 14.15], [0.99, 4.99, 15.17], [1.84, 2.39, 15.22], [0.0, 1.22, 15.83], [2.53, 4.07, 15.83], [3.22, 0.04, 16.44], [4.07, 3.15, 16.49], [1.67, 3.76, 17.52], [0.86, 0.92, 17.91], [3.51, 1.53, 18.93], [4.37, 4.64, 18.98], [2.49, 3.39, 19.45], [-0.08, 0.56, 19.72], [0.6, 2.34, 20.38], [1.54, 5.26, 20.5], [4.67, 0.37, 22.53], [2.85, 2.61, 21.74], [-0.2, 2.56, 24.73], [1.82, 16.17, 23.55], [5.38, 15.25, 22.14], [2.35, 0.71, 22.54], [2.07, 3.21, 25.2], [5.27, 17.41, 25.22], [2.58, 0.84, 25.44], [3.43, 11.38, 6.61], [1.04, 6.28, 7.63], [1.86, 9.36, 7.6], [0.09, 8.15, 8.37], [2.58, 11.03, 8.24], [3.28, 6.99, 8.89], [4.11, 10.07, 8.86], [1.73, 10.66, 9.96], [0.89, 7.84, 10.4], [3.53, 8.47, 11.4], [4.37, 5.86, 11.45], [2.53, 10.39, 12.07], [0.0, 7.53, 12.07], [0.69, 9.21, 12.68], [1.54, 6.61, 12.73], [4.2, 7.22, 13.75], [3.38, 10.08, 14.15], [0.99, 10.7, 15.17], [1.84, 8.1, 15.22], [0.0, 6.92, 15.83], [2.53, 9.78, 15.83], [3.22, 5.75, 16.44], [4.07, 8.86, 16.49], [1.67, 9.47, 17.52], [0.86, 6.62, 17.91], [3.51, 7.23, 18.93], [4.37, 10.34, 18.98], [2.53, 9.19, 19.42], [-0.06, 6.29, 19.74], [0.71, 8.02, 20.42], [1.29, 10.76, 20.75], [4.8, 4.69, 22.37], [3.24, 8.76, 21.68], [0.67, 7.14, 22.99], [1.61, 6.85, 25.79], [4.97, 2.52, 22.45], [3.0, 6.62, 21.52], [3.96, 7.19, 24.72], [5.45, 5.1, 24.74], [2.97, 5.16, 24.16], [3.43, 17.09, 6.61], [1.04, 11.99, 7.63], [1.86, 15.07, 7.6], [0.09, 13.85, 8.37], [2.58, 16.74, 8.24], [3.28, 12.7, 8.89], [4.11, 15.77, 8.86], [1.73, 16.37, 9.96], [0.89, 13.55, 10.4], [3.53, 14.17, 11.4], [4.37, 11.56, 11.45], [2.53, 16.09, 12.07], [0.0, 13.24, 12.07], [0.69, 14.92, 12.68], [1.54, 12.32, 12.73], [4.2, 12.93, 13.75], [3.38, 15.79, 14.15], [0.99, 16.4, 15.17], [1.84, 13.8, 15.22], [0.0, 12.63, 15.83], [2.53, 15.48, 15.83], [3.22, 11.45, 16.44], [4.07, 14.56, 16.49], [1.67, 15.17, 17.52], [0.86, 12.33, 17.91], [3.51, 12.94, 18.93], [4.37, 16.04, 18.98], [2.54, 14.78, 19.46], [-0.07, 11.98, 19.79], [0.72, 13.67, 20.53], [1.36, 16.55, 20.53], [4.16, 10.91, 23.28], [3.33, 14.89, 21.54], [1.26, 13.57, 23.43], [5.32, 9.17, 24.97], [0.25, 9.41, 22.21], [3.97, 12.14, 25.03], [3.86, 15.41, 24.99], [2.72, 9.25, 25.38], [1.44, 11.29, 24.65], [5.13, 13.52, 36.66], [2.6, 13.52, 36.32], [1.34, 11.38, 36.3], [1.34, 15.66, 35.67], [1.31, 12.86, 34.24], [3.89, 14.19, 34.24], [1.34, 15.66, 32.9], [1.34, 11.38, 32.22], [2.6, 13.52, 32.21], [5.14, 13.52, 31.52], [2.54, 14.98, 30.19], [5.14, 16.33, 30.18], [5.14, 13.42, 28.92], [2.61, 13.5, 28.08], [1.39, 11.36, 28.09], [1.3, 15.58, 27.74], [1.62, 13.11, 25.02], [4.41, 14.1, 26.2], [2.61, 9.24, 36.66], [5.13, 9.24, 36.32], [3.87, 7.1, 36.3], [3.87, 11.38, 35.67], [3.84, 8.58, 34.24], [1.36, 9.91, 34.24], [3.87, 11.38, 32.9], [3.87, 7.1, 32.22], [5.13, 9.24, 32.21], [2.61, 9.24, 31.52], [5.12, 10.69, 30.16], [2.67, 12.03, 30.17], [2.66, 9.26, 28.83], [5.18, 9.24, 28.03], [3.92, 7.12, 28.11], [3.92, 11.46, 27.43], [4.1, 8.33, 26.01], [1.34, 10.18, 26.02], [5.13, 4.96, 36.66], [2.6, 4.97, 36.32], [1.34, 2.83, 36.3], [1.34, 7.1, 35.67], [1.31, 4.3, 34.24], [3.89, 5.63, 34.24], [1.34, 7.1, 32.9], [1.34, 2.82, 32.22], [2.6, 4.96, 32.21], [5.14, 4.96, 31.52], [2.6, 6.4, 30.15], [5.22, 7.77, 30.19], [0.1, 5.0, 28.77], [2.61, 4.95, 28.0], [1.32, 2.79, 28.07], [1.41, 7.08, 27.62], [1.94, 4.99, 25.58], [-0.58, 6.0, 23.44], [2.61, 0.68, 36.66], [5.13, 0.69, 36.32], [3.87, 15.66, 36.3], [3.87, 2.82, 35.67], [3.84, 0.02, 34.24], [1.36, 1.35, 34.24], [3.87, 2.82, 32.9], [3.87, 15.66, 32.22], [5.13, 0.69, 32.21], [2.61, 0.68, 31.52], [0.01, 2.15, 30.21], [2.59, 3.54, 30.17], [2.56, 0.68, 28.83], [0.05, 0.7, 28.07], [3.83, 15.65, 28.08], [3.87, 2.85, 27.81], [3.8, 16.86, 26.02], [1.03, 1.83, 25.74]], "largest_force_eV_per_A": 0.037}, "notes_on_the_results": {"warnings": ["The slab of CaPdF₆ carries a field, by which its levels are put 0.28 eV higher at the interface than in its middle. The values are less sure for that.", "The joined cell has rearranged, moving an atom of F in CaPdF₆ by 4.5 Å and an atom of Al in CuAl₂ by 2.7 Å, and another search could end elsewhere.", "The crystals have begun to react or mix, and the values include that. These atoms have lost at least half of their shortest bonds to their own crystal, and are bonded to the other: 15 F of CaPdF₆ (from Pd to Al), 2 Pd of CaPdF₆ (from F to Al) and 1 Al of CuAl₂ (from Cu to F)."]}, "run_times": ["structure search with the learned potential PET-MAD and D3 (192 atoms): 648 s on 16 vCPUs (AMD EPYC).", "r²SCAN+rVV10 potentials and edges of a bulk crystal in our DFT code (8 atoms): 11 s on 16 vCPUs (Intel Xeon).", "HSE06 band edges of a bulk crystal in our DFT code (8 atoms): 24 s on 16 vCPUs (AMD EPYC).", "r²SCAN+rVV10 relaxation of a slab in our DFT code, 7 runs (72 to 192 atoms): 87 to 3,953 s each on 16 vCPUs (Intel Xeon).", "r²SCAN+rVV10 single point of a slab in our DFT code, 5 runs (72 to 192 atoms): 85 to 764 s each on 16 vCPUs (AMD EPYC, Intel Xeon)."]}